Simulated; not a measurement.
{"formula": "Zr3Pd4P4", "space_group": "Pm", "property": "plasma frequency and Fermi velocity", "method": {"name": "r²SCAN", "program": "The DFT code and BoltzTraP2 26.3.1", "known_error": "In our tests on 28 metals, its plasma frequencies missed the measured ones by 13% in the median and were mostly too high, most of all in the magnets Fe and FeSn, at 1.7 and 2.6 times the measured."}, "notes": ["BoltzTraP2 interpolated the bands from 819 irreducible k-points. The sums over the Fermi surface are at 300 K, without spin–orbit coupling. The plasma frequency is Drude's, unscreened. All electrons are taken to have one mean free path λ, which isn't calculated. Correlations that make electrons heavier are left out."], "caution": "Some of these results are doubtful; see the notes after them.", "structure": {"cell": {"a": 6.529, "b": 3.813, "c": 7.462, "beta": 90.28}, "sites": [["Zr", "1a", 0, 0, 0], ["Zr", "1a", 0.4964, 0, 0.1473], ["Zr", "1b", 0.5645, 0.5, 0.5168], ["Pd", "1a", 0.3859, 0, 0.7678], ["Pd", "1a", 0.887, 0, 0.3948], ["Pd", "1b", 0.1787, 0.5, 0.2771], ["Pd", "1b", 0.6758, 0.5, 0.8894], ["P", "1a", 0.284, 0, 0.4551], ["P", "1a", 0.7925, 0, 0.7044], ["P", "1b", 0.2788, 0.5, 0.9574], ["P", "1b", 0.7868, 0.5, 0.2045]], "relaxed_in": "r²SCAN", "starting_structure": "a guess, made by putting other elements into a known structure and scaling its cell"}, "values": {"plasma_frequency_eV": 1.2, "rms_fermi_velocity_1e5_m_per_s": 2.87, "resistivity_times_mean_free_path_1e-16_ohm_m2": 107, "lowest_plasma_frequency_eV": 0.99, "highest_plasma_frequency_eV": 1.44, "resistivity_times_mean_free_path_along_best_axis_1e-16_ohm_m2": 84.7, "resistivity_times_mean_free_path_along_worst_axis_1e-16_ohm_m2": 171}, "ground_state": {"method": "r²SCAN", "program": "dft", "energy_above_hull_meV_per_atom": 12, "magnetic_order": "none"}, "notes_on_the_results": {"notes": ["The plasma frequency is 1.44 eV at 22° from [101], 1.12 along b and 0.99 at 15° from [10−1], with a root mean square of 1.20. On their own k-mesh, these sums have 0.11 states per eV and atom at the Fermi level.", "The resistivity times λ is 84.7 × 10⁻¹⁶ Ω m² at 23° from the normal to the bc plane, 96.4 along b and 171 at 18° from [10−1], with a harmonic mean of 107.", "In this method it has few carriers, whose number rests on a slight overlap of the bands, so these figures are only rough."]}, "run_times": {"this_property": ["r²SCAN single point with band energies, 5 runs (11 atoms, 240 k-points): from 17 s (bands at 110 k-points) to 39 s (bands at 819 k-points) on 16 vCPUs (AMD EPYC), summing to 2.0 min.", "BoltzTraP2, band interpolation and Boltzmann transport, 3 runs (11 atoms, 4 bands): from 2 s (308 irreducible k-points) to 4 s (819 irreducible k-points) on 4 vCPUs (AMD EPYC), summing to 9 s.", "Together these used 33 vCPU-minutes."]}}